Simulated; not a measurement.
{"formula": "Ba4CaCu3O9", "space_group": "Pm-3n", "property": "orbital make-up of the electronic states", "method": {"name": "r²SCAN, with Löwdin's projections of the states", "program": "our DFT code", "known_error": "In our tests on 61 crystals, our DFT code and VASP agreed within 0.05 eV on a centre and 1 point on a share nine times in ten, but another choice of orbitals often changes a share by 10 to 60% of itself, and typically moves a centre by 0.1 eV, or by 0.3 for an early metal's d and 0.7 for a metal's p."}, "notes": ["Our DFT code projects the states on free atoms' orbitals, made orthogonal by Löwdin's method, and our own script averages over energy, so counts and shares are approximate.", "A shell's centre is the mean energy of the middle 80% of its filled states, over all its element's atoms, and its marks are the means around their 10% and 90% points. Its count includes its share of the bonds, so a formally empty shell has one too.", "What a shell has below the lowest energy that is counted, as in the 2s bands of N, O and F, is left out, so its count can be short.", "Energies are from the Fermi level, and states are counted down to −12 eV, or −17 for Ba 5p. A shell may have gaps between its marks, so its centre is a mean and needn't be a level. Weight in a distant band can pull a mark far out, and the centre too.", "Densities of states are of both spins, and are converged to about 5%, except beside narrow peaks and in dips. Those at the Fermi level are averaged over about 0.1 eV, so beside a steep edge they take in its tail.", "The rest of the states lies in shells that aren't named, such as most elements' outer s, or in no orbital, as between the atoms. Most metals' empty p shells aren't projected on, so their neighbours' counts and shares take in part of that weight.", "The empty d shells of Ba and Ca are projected on for the shares, and not for the counts.", "The d shells of Ba and Ca are wide enough to take in part of the neighbours' states, so their weight at the Fermi level can be too high.", "These states are calculated without spin–orbit coupling, which would split Ba 5p."], "caution": "The crystal's structure or ground state is in some doubt; see the notes after the results.", "structure": {"cell": {"a": 8.058}, "sites": [["Ba", "8e", 0.25, 0.25, 0.25], ["Ca", "2a", 0, 0, 0], ["Cu", "6b", 0, 0.5, 0.5], ["O", "6c", 0.25, 0, 0.5], ["O", "12f", 0.2785, 0, 0]], "relaxed_in": "r²SCAN", "starting_structure": "a guess, made by putting other elements into another crystal's structure, and relaxing or resizing it with learned potentials"}, "values": {"filled_shells": {"Ba 5p": {"electrons_per_atom": 5.9, "centre_eV": -10.87, "lower_mark_eV": -11.2, "upper_mark_eV": -10.1}, "Cu 3d": {"electrons_per_atom": 9.1, "centre_eV": -2.93, "lower_mark_eV": -4.5, "upper_mark_eV": -0.7}, "O 2p": {"electrons_per_atom": 5.2, "centre_eV": -1.98, "lower_mark_eV": -4.5, "upper_mark_eV": -0.4}}, "states_at_the_fermi_level_per_eV_per_atom": 0.25, "mean_states_per_eV_per_atom_in_ranges_from_the_fermi_level": {"−1.5 to 0 eV": 1.18, "−0.3 to 0 eV": 0.96, "0 to 0.3 eV": 0.12, "0 to 1.5 eV": 0.1}, "shares_at_the_fermi_level_percent": {"O 2p": 70, "Cu 3d": 22, "Ba 5d": 2, "the rest": 5}, "states_at_the_fermi_level_per_eV_per_atom_of_its_element": {"Ba 5d": 0.021, "Ca 3d": 0.012, "Cu 3d": 0.31, "O 2p": 0.33}}, "ground_state": {"method": "r²SCAN", "program": "our DFT code", "energy_above_hull_meV_per_atom": 15, "magnetic_order": "none"}, "notes_on_the_results": {"notes": ["Within 1.5 eV of the Fermi level the density of states, per eV and atom and averaged over about 0.1 eV, is highest (1.62) at −0.85 eV. It stays above half of that from −1.48 to −0.12 eV. Within 1.5 eV of the Fermi level it is lowest (0.080) at +1.10 eV.", "The remaining notes are on the crystal's structure and ground state.", "By the formula's charges, there are holes on its Cu or its anions, which r²SCAN may spread too far. So the real crystal may have moments or a gap, as most other salts with such holes do in our calculations."]}, "run_times": {"this_property": ["Our DFT code, r²SCAN single point with density of states, 2 runs (34 atoms, 5×5×5 k-mesh, 8×8×8 k-mesh for the density of states): 38 to 40 s each on 16 vCPUs (AMD EPYC).", "Of these, the runs added for the analysis of the shells (methods run: r²SCAN) used 11 vCPU-minutes.", "Of these, the runs added for the analysis of the Fermi level (methods run: r²SCAN) used 10 vCPU-minutes.", "A calculation may also rest on runs that weren't added for it."]}}